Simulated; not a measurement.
{"formula": "Ra2AgO3", "space_group": "Immm", "property": "plasma frequency and Fermi velocity", "method": {"name": "r²SCAN", "program": "The DFT code and BoltzTraP2 26.3.1", "known_error": "In our tests on 28 metals, its plasma frequencies missed the measured ones by 13% in the median and were mostly too high, most of all in the magnets Fe and FeSn, at 1.7 and 2.6 times the measured."}, "notes": ["BoltzTraP2 interpolated the bands from 792 irreducible k-points. The sums over the Fermi surface are at 300 K, without spin–orbit coupling. The plasma frequency is Drude's, unscreened. All electrons are taken to have one mean free path λ, which isn't calculated. Correlations that make electrons heavier are left out.", "The remaining notes are on the crystal's structure and ground state.", "Nearly all the compounds of Ra from which the hull is built are copies of like elements' compounds, so a missing competing phase is likelier than usual."], "caution": "Some of these results are doubtful; see the notes after them.", "structure": {"cell": {"a": 3.89, "b": 4.378, "c": 13.817}, "sites": [["Ag", "2a", 0, 0, 0], ["Ra", "4i", 0, 0, 0.3536], ["O", "2d", 0.5, 0, 0.5], ["O", "4i", 0, 0, 0.1544]], "relaxed_in": "r²SCAN", "starting_structure": "a guess, made by putting other elements into another crystal's structure, with its cell estimated from like compounds, by learned potentials and a fit to DFT's volumes"}, "values": {"plasma_frequency_eV": 2.51, "rms_fermi_velocity_1e5_m_per_s": 6.65, "resistivity_times_mean_free_path_1e-16_ohm_m2": 51.9, "lowest_plasma_frequency_eV": 0.12, "highest_plasma_frequency_eV": 4.33, "resistivity_times_mean_free_path_along_best_axis_1e-16_ohm_m2": 17.4, "resistivity_times_mean_free_path_along_worst_axis_1e-16_ohm_m2": null}, "ground_state": {"method": "r²SCAN", "program": "dft", "energy_above_hull_meV_per_atom": 0, "magnetic_order": "none"}, "notes_on_the_results": {"notes": ["The plasma frequency is 4.33 eV along b, 0.33 along c and 0.12 along a, with a root mean square of 2.51. On their own k-mesh, these sums have 0.11 states per eV and atom at the Fermi level.", "The resistivity times λ is 17.4 × 10⁻¹⁶ Ω m² along b, 3100 along c and 21000 along a, with a harmonic mean of 51.9. A product of over 999 isn't given as a value, since it is only rough, and the k-mesh's noise can make it far too low.", "A plasma frequency under 0.2 eV may be mostly the k-mesh's noise.", "Its free electrons move almost only along one direction. Such a metal often opens a gap by a Peierls distortion, which needs a larger cell or less symmetry than the relaxation allows.", "The remaining notes are on the crystal's structure and ground state.", "By the formula's charges, there are holes on its Ag or its anions, which r²SCAN may spread too far. So the real crystal may have moments or a gap, as most other salts with such holes do in our calculations."]}, "run_times": {"this_property": ["r²SCAN single point with band energies (6 atoms, 392 k-points, bands at 130 k-points): 43 s on 4 vCPUs (Intel Xeon).", "r²SCAN single point with band energies, 4 runs (6 atoms, 392 k-points): from 7 s (bands at 320 k-points) to 25 s (bands at 792 k-points) on 16 vCPUs, summing to 64 s.", "BoltzTraP2, band interpolation and Boltzmann transport, 3 runs (6 atoms, 1 band): from 4 s (130 irreducible k-points) to 4 s (792 irreducible k-points) on 4 vCPUs (Intel Xeon), summing to 12 s.", "Together these used 21 vCPU-minutes."]}}